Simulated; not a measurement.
{"formula": "Ce2PtP2O", "space_group": "C2/m", "property": "band gap", "method": {"name": "HSE06, without phonons or spin–orbit coupling", "program": "dft", "known_error": "In our tests HSE06 gave no result for about one crystal in 500."}, "notes": ["The remaining notes are on the crystal's structure and ground state.", "r²SCAN leaves the 4f electron of trivalent Ce at the Fermi level, which can make an insulator a metal. A partly filled 4f shell has several states in r²SCAN, and a calculation can end in one that is up to 0.1 eV per atom above the lowest.", "r²SCAN can give a metal moments that are too large, or that the real one lacks, and can choose the wrong order."], "values": {"band_gap_eV": null}, "structure": {"cell": {"a": 14.991, "b": 4.112, "c": 9.847, "beta": 129.62}, "sites": [["Ce", "4i", 0.1301, 0, 0.4532], ["Ce", "4i", 0.1734, 0, 0.1085], ["Pt", "4i", 0.4182, 0, 0.2051], ["P", "4i", 0.1426, 0, 0.7667], ["P", "4i", 0.4569, 0, 0.8596], ["O", "4i", 0.2708, 0, 0.4155]], "relaxed_in": "r²SCAN", "starting_structure": "a guess, made by putting other elements into another crystal's structure, and relaxing or resizing it with learned potentials"}, "ground_state": {"method": "r²SCAN", "program": "dft", "energy_above_hull_meV_per_atom": 11, "band_gap_eV": 0.0, "band_gap_with_spin_orbit_eV": 0.0, "magnetic_order": "antiferromagnetic"}, "notes_on_the_results": {"notes": ["HSE06 gave no result. The electrons did not reach self-consistency."]}, "run_times": {"this_property": ["HSE06 single point with band energies, with its SCF unconverged, 2 runs (24 atoms, 36 k-points, bands at 14 k-points, spin-polarised): 12 min to 7.5 h each on 32 vCPUs (Intel Xeon).", "PBEsol+U single point, with its SCF unconverged (24 atoms, 8 k-points, spin-polarised): 18 min on 4 vCPUs (Intel Xeon).", "PBEsol+U single point, with its SCF unconverged, 2 runs (24 atoms, 8 k-points, spin-polarised): 9.6 to 25 min each on 16 vCPUs (Intel Xeon).", "HSE06 single point, with its SCF unconverged, 2 runs (24 atoms, 36 k-points, spin-polarised): 15 min each on 32 vCPUs (Intel Xeon).", "Together these used 274 vCPU-hours."]}}